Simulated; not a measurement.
{"material": "R-3c IrF₃(10-14) on Fd-3m Ge(110)", "family": "junctions of semiconductors and insulators", "design": {"substrate": "Ge", "film": "IrF3", "fit": 1}, "method": "One abrupt interface between two stoichiometric slabs in vacuum, at 0 K, with the film strained to the substrate. Indices are on the axes of each space group's standard setting. Each crystal was relaxed beforehand in r²SCAN+rVV10 in VASP. The learned potential PET-MAD ranked its faces and endings, and with D3 chose the arrangement, and but for magnetic metals and some other magnets set the film's thinning and inner displacements and each slab's far face, which DFT holds as they are. r²SCAN+rVV10 in our DFT code (PAW, 480 eV, dipole correction) relaxed up to 6 Å on each side of the interface, and the same atoms of each slab alone, for up to three pairs of endings. The values are those of the pair with the highest work of separation less the cost of its two cuts, which is the potential's less what the bare slabs gain in DFT. Band edges are those of the unstrained bulk crystals in HSE06, plus any spin–orbit shift from r²SCAN in VASP, lined up by the atoms' potentials in each slab's middle, and followed to the interface along any field there.", "check_against_measurements": {"summary": "The valence offsets were compared with published measurements on 103 pairs, whatever face was measured, and the conduction offsets on 40, many of them derived from measured gaps. They were 0.91 and 0.93 eV off (root mean square). Half of the valence offsets were within 0.38 eV, but 19 missed by over 1 eV, and the worst by 3.9 eV. Sorted afterwards, those with a face that is said to be made neutral by a partly filled plane, or with a warning of a field, did no better than predicting no change, and those with a gap of over 6 eV were about 1.2 eV off. The work and the dipole are unchecked. About a fifth of the library was added after this comparison: most of its magnets, ordered alloys and semimetals, every crystal of over 24 atoms, and those with Pr, Nd or a noble gas.", "properties": {"valence offset": {"bar": "missed, with a mean error in a change of 0.92 eV, against a bar of 0.35 and 1.76 for predicting no change", "least_change_taken_as_resolved": "0.95 eV"}, "conduction offset": {"bar": "missed, with a mean error in a change of 0.70 eV, against a bar of 0.35 and 1.42 for predicting no change", "least_change_taken_as_resolved": "0.95 eV"}}}, "known_limit": "Our DFT code often warns that a k-mesh, which is shifted off Γ, lacks the crystal's symmetry. For 107 bulk crystals with that warning, the HSE06 gaps were within 0.1 eV of VASP's. Its effect on the slabs is untested.", "warnings": ["Nothing tests how far the two crystals would react in time, or whether this interface could be grown. Other faces, endings or oxygen contents can give very different values."], "caution": "Some of these results are doubtful; see the notes after them.", "substrate": {"formula": "Ge", "space_group": "Fd-3m", "lattice_lengths_A": [5.658, 5.658, 5.658], "face": "(110)", "cells_in_the_ending": 1, "outer_planes_before_relaxing": "Ge₂, Ge₂ at 2.0 Å", "hse06_gap_eV": 0.67, "r2scan_rvv10_gap_without_spin_orbit_coupling_eV": 0.44, "spin_orbit_coupling_included": true, "bare_ionisation_energy_eV": 4.54, "bare_electron_affinity_eV": 3.87}, "film": {"formula": "IrF3", "space_group": "R-3c", "lattice_lengths_A": [4.888, 4.888, 13.604], "face": "(10-14)", "cells_in_the_ending": 1, "outer_planes_before_relaxing": "F, F at 0.9 Å, Ir₂F₂ at 1.8 Å, F₂ at 2.7 Å (the cut goes through a plane of F₂, and leaves it partly filled, with F)", "on_the_relaxed_bare_face": "each element's outermost atom lies at a depth of 0.0 Å for F and 1.6 Å for Ir", "note": "The lattice lengths are the unstrained crystal's, and the bare levels the strained film's.", "hse06_gap_eV": 3.23, "r2scan_rvv10_gap_without_spin_orbit_coupling_eV": 1.74, "spin_orbit_coupling_included": true, "bare_ionisation_energy_eV": 8.32, "bare_electron_affinity_eV": 5.09}, "fit": "2 cells of IrF₃(10-14) on 3 of Ge(110), with [20-2-1] along [1-1-2], in 67.9 Å² and 184 atoms; the film is strained by +0.2% and −4.3% in the plane and +1.0% along its normal", "values": {"valence_offset_eV": -0.83, "conduction_offset_eV": 1.73, "work_of_separation_J_per_m2": 2.99, "shortest_distance_across_A": 1.91, "interface_dipole_eV": 2.95, "alignment": "straddling (type I), with the lower conduction edge in Ge and the higher valence edge in Ge"}, "standard_errors": {}, "definitions": {"valence_offset_eV": "The film's valence edge less the substrate's.", "conduction_offset_eV": "The film's conduction edge less the substrate's.", "work_of_separation_J_per_m2": "The energy to part the interface into two relaxed slabs, with the film still strained.", "shortest_distance_across_A": "The shortest distance between an atom of the substrate and one of the film.", "interface_dipole_eV": "How far joining raises the film's levels against the substrate's, from where a common vacuum level puts them."}, "search": ["the learned potential PET-MAD, with D3's dispersion, relaxed 32 placings of 3 pairs of endings, and has a work of separation of 2.73 J/m² for this one", "Ge ends, before relaxing and in one cell of its face, in Ge₂, Ge₂ at 2.0 Å", "IrF₃ ends, before relaxing and in one cell of its face, in F, F at 0.9 Å, Ir₂F₂ at 1.8 Å, F₂ at 2.7 Å (the cut goes through a plane of F₂, and leaves it partly filled, with F)", "the far face of Ge, away from the interface, is capped with hydrogen, which the count of atoms includes"], "other_endings": ["in the same DFT with IrF₃ ending in F₂, Ir₂F₂ at 1.8 Å, F₂ at 2.7 Å, which ranks 0.24 J/m² behind: valence offset −1.02 eV, conduction offset +1.54 eV, dipole +2.83 eV and work of separation 2.64 J/m², with a bare ionisation energy of 8.38 eV for IrF₃ and F–Ge nearest across (its joined cell's furthest atom, of F, moved 2.52 Å; less sure, for states deep in a bare slab's gap, a rearranged joined cell and a rearranged bare slab)", "in the same DFT with IrF₃ ending in F₂, Ir₂F₂ at 0.9 Å, F₂ at 1.7 Å, F₂ at 2.7 Å, which ranks 0.24 J/m² behind: valence offset −0.85 eV, conduction offset +1.71 eV, dipole +2.73 eV and work of separation 2.60 J/m², with a bare ionisation energy of 8.11 eV for IrF₃ and F–Ge nearest across (its joined cell's furthest atom, of Ge, moved 0.69 Å; less sure, for states deep in a bare slab's gap)"], "bonding": "shortest distance across 1.91 Å (F–Ge, the film's atom first); contacts within 1.17 times their covalent radii and 0.7 Å of both atoms' shortest: F–Ge 5.9 per nm² at 1.91–1.99 Å, Ir–Ge 5.9 per nm² at 2.31–2.47 Å", "structure": {"cell_A": [[4.001, 5.658, 0.0], [-8.002, 5.658, 0.0], [0.0, 0.0, 56.0]], "symbols": "Ge Ge Ge Ge Ge Ge Ge Ge Ge Ge Ge Ge Ge Ge Ge Ge Ge Ge Ge Ge Ge Ge H H Ge Ge Ge Ge Ge Ge Ge Ge Ge Ge Ge Ge Ge Ge Ge Ge Ge Ge Ge Ge Ge Ge H H Ge Ge Ge Ge Ge Ge Ge Ge Ge Ge Ge Ge Ge Ge Ge Ge Ge Ge Ge Ge Ge Ge H H F F Ir Ir F F F F F F Ir Ir F F F F F F Ir Ir F F F F F F Ir Ir F F F F F F Ir Ir F F F F F F Ir Ir F F F F F F Ir Ir F F F F F F Ir Ir F F F F F F Ir Ir F F F F F F Ir Ir F F F F F F Ir Ir F F F F F F Ir Ir F F F F F F Ir Ir F F F F F F Ir Ir F F F F", "substrate_atoms": 72, "positions_from_the_learned_potential_A": [[-2.0, 9.89, 8.55], [-4.0, 8.51, 8.55], [-4.0, 7.08, 10.52], [-2.0, 5.66, 10.52], [-6.0, 4.25, 12.52], [-4.0, 8.49, 12.52], [-4.0, 7.07, 14.52], [-6.0, 5.66, 14.52], [-6.0, 4.24, 16.52], [-4.0, 8.49, 16.52], [-4.0, 7.07, 18.52], [-2.0, 5.66, 18.52], [-6.0, 4.24, 20.52], [-4.0, 8.49, 20.52], [-4.0, 7.07, 22.52], [-6.0, 5.66, 22.52], [-5.96, 4.22, 24.5], [-3.96, 8.47, 24.53], [-3.86, 6.98, 26.49], [-1.88, 5.53, 26.78], [-6.36, 5.03, 28.66], [-3.91, 8.74, 28.16], [-6.0, 5.14, 7.3], [-3.99, 7.6, 7.3], [2.0, 4.23, 8.55], [0.0, 2.85, 8.55], [0.0, 1.42, 10.52], [-6.0, 5.66, 10.52], [2.0, 4.25, 12.52], [0.0, 2.83, 12.52], [0.0, 1.41, 14.52], [2.0, 5.66, 14.52], [2.0, 4.24, 16.52], [0.0, 2.83, 16.52], [0.0, 1.41, 18.52], [-6.0, 5.66, 18.52], [2.0, 4.24, 20.52], [0.0, 2.83, 20.52], [0.0, 1.41, 22.52], [2.0, 5.66, 22.52], [1.97, 4.21, 24.48], [-0.06, 2.86, 24.48], [-0.06, 1.33, 26.37], [-5.98, 5.76, 26.38], [1.81, 3.89, 28.0], [0.11, 2.11, 28.64], [2.0, 5.14, 7.3], [0.01, 1.94, 7.3], [-2.0, 4.23, 8.55], [-4.0, 2.85, 8.55], [0.0, 7.08, 10.52], [2.0, 5.66, 10.52], [-2.0, 4.25, 12.52], [-4.0, 2.83, 12.52], [-0.0, 7.07, 14.52], [-2.0, 5.66, 14.52], [-2.0, 4.24, 16.52], [-4.0, 2.83, 16.52], [-0.0, 7.07, 18.52], [2.0, 5.66, 18.52], [-2.0, 4.24, 20.52], [-4.0, 2.83, 20.52], [-0.0, 7.07, 22.52], [-2.0, 5.66, 22.52], [-2.01, 4.3, 24.6], [0.01, 8.46, 24.59], [-0.05, 7.26, 26.76], [1.85, 5.71, 26.39], [-1.63, 3.85, 28.85], [-4.51, 3.39, 28.84], [-2.0, 5.14, 7.3], [0.01, 7.6, 7.3], [0.26, 6.88, 48.7], [-0.59, 0.97, 48.14], [-4.05, 10.75, 47.14], [-6.09, 7.95, 47.12], [-2.26, 3.12, 47.19], [2.13, 4.29, 47.19], [0.18, 2.8, 46.29], [0.84, 6.37, 46.17], [-0.45, 0.39, 45.37], [-1.13, 5.02, 45.35], [-0.2, 3.5, 44.43], [1.81, 6.31, 44.42], [1.6, 4.34, 44.44], [-2.0, 2.63, 44.43], [0.04, 6.65, 43.52], [0.74, 1.96, 43.53], [-0.61, 4.27, 42.62], [2.7, 6.17, 42.62], [-4.37, 10.29, 41.73], [-6.38, 7.46, 41.73], [-2.59, 2.66, 41.73], [1.84, 3.77, 41.73], [-0.14, 2.16, 40.85], [0.56, 5.91, 40.85], [3.22, 5.43, 39.94], [-1.48, 4.51, 39.94], [-0.55, 2.96, 39.06], [1.45, 5.79, 39.05], [1.24, 3.82, 39.06], [-2.34, 2.1, 39.06], [-0.32, 6.16, 38.17], [0.38, 1.42, 38.17], [-0.96, 3.77, 37.26], [2.35, 5.67, 37.26], [-4.73, 9.79, 36.38], [-6.73, 6.96, 36.38], [-2.94, 2.16, 36.38], [1.49, 3.27, 36.38], [-0.5, 1.66, 35.5], [0.21, 5.41, 35.5], [2.86, 4.94, 34.58], [-1.83, 3.99, 34.6], [-0.88, 2.47, 33.67], [1.09, 5.32, 33.71], [0.9, 3.34, 33.69], [1.32, 7.28, 33.66], [-0.66, 5.66, 32.76], [0.05, 1.09, 32.56], [-1.31, 3.31, 31.94], [2.01, 5.23, 31.97], [-1.11, 6.48, 30.98], [-3.11, 3.64, 30.67], [0.73, 7.29, 30.87], [1.16, 2.83, 30.93], [-0.37, 5.04, 29.77], [2.25, 4.91, 29.55], [-3.74, 9.71, 48.7], [-4.59, 3.8, 48.14], [-0.05, 7.92, 47.14], [-2.09, 5.12, 47.12], [-6.26, 5.95, 47.19], [-1.87, 7.12, 47.19], [-3.83, 5.63, 46.29], [-3.16, 9.2, 46.17], [-4.45, 3.22, 45.37], [-5.14, 7.85, 45.35], [-4.2, 6.32, 44.43], [-2.19, 9.14, 44.42], [-2.4, 7.17, 44.44], [-6.0, 5.46, 44.43], [-3.96, 9.48, 43.52], [-3.26, 4.79, 43.53], [-4.61, 7.1, 42.62], [-1.3, 9.0, 42.62], [-0.37, 7.46, 41.73], [-2.38, 4.63, 41.73], [-6.59, 5.49, 41.73], [-2.16, 6.6, 41.73], [-4.14, 4.99, 40.85], [-3.44, 8.74, 40.85], [-0.79, 8.26, 39.94], [-5.48, 7.33, 39.94], [-4.55, 5.79, 39.06], [-2.55, 8.62, 39.05], [-2.77, 6.65, 39.06], [-6.34, 4.93, 39.06], [-4.32, 8.99, 38.17], [-3.62, 4.25, 38.17], [-4.96, 6.6, 37.26], [-1.66, 8.5, 37.26], [-0.73, 6.96, 36.38], [-2.73, 4.13, 36.38], [-6.94, 4.99, 36.38], [-2.51, 6.1, 36.38], [-4.5, 4.49, 35.5], [-3.79, 8.24, 35.5], [-1.14, 7.76, 34.59], [-5.84, 6.8, 34.58], [-4.92, 5.26, 33.66], [-2.91, 8.1, 33.69], [-3.12, 6.12, 33.64], [-2.71, 10.07, 33.69], [-4.64, 8.36, 32.72], [-4.0, 3.79, 32.65], [-5.37, 5.99, 31.87], [-1.99, 8.01, 31.92], [-5.09, 9.38, 31.07], [-7.03, 6.49, 30.49], [-3.3, 10.21, 31.06], [-2.94, 5.66, 30.84], [-4.18, 7.96, 29.9], [-1.6, 7.43, 29.28]], "relaxed_positions_A": [[-2.0, 9.89, 8.55], [-4.0, 8.51, 8.55], [-4.0, 7.08, 10.52], [-2.0, 5.66, 10.52], [-6.0, 4.25, 12.52], [-4.0, 8.49, 12.52], [-4.0, 7.07, 14.52], [-6.0, 5.66, 14.52], [-6.0, 4.24, 16.52], [-4.0, 8.49, 16.52], [-4.0, 7.07, 18.52], [-2.0, 5.66, 18.52], [-6.0, 4.24, 20.52], [-4.0, 8.49, 20.52], [-4.0, 7.07, 22.52], [-6.0, 5.66, 22.52], [-5.97, 4.23, 24.49], [-3.97, 8.48, 24.53], [-3.86, 7.0, 26.51], [-1.88, 5.51, 26.76], [-6.3, 5.06, 28.63], [-3.91, 8.79, 28.17], [-6.0, 5.14, 7.3], [-3.99, 7.6, 7.3], [2.0, 4.23, 8.55], [0.0, 2.85, 8.55], [0.0, 1.42, 10.52], [-6.0, 5.66, 10.52], [2.0, 4.25, 12.52], [0.0, 2.83, 12.52], [0.0, 1.41, 14.52], [2.0, 5.66, 14.52], [2.0, 4.24, 16.52], [0.0, 2.83, 16.52], [0.0, 1.41, 18.52], [-6.0, 5.66, 18.52], [2.0, 4.24, 20.52], [0.0, 2.83, 20.52], [0.0, 1.41, 22.52], [2.0, 5.66, 22.52], [1.96, 4.22, 24.49], [-0.07, 2.85, 24.48], [-0.07, 1.33, 26.36], [-5.99, 5.77, 26.35], [1.79, 3.88, 28.05], [0.06, 2.08, 28.66], [2.0, 5.14, 7.3], [0.01, 1.94, 7.3], [-2.0, 4.23, 8.55], [-4.0, 2.85, 8.55], [0.0, 7.08, 10.52], [2.0, 5.66, 10.52], [-2.0, 4.25, 12.52], [-4.0, 2.83, 12.52], [0.0, 7.07, 14.52], [-2.0, 5.66, 14.52], [-2.0, 4.24, 16.52], [-4.0, 2.83, 16.52], [0.0, 7.07, 18.52], [2.0, 5.66, 18.52], [-2.0, 4.24, 20.52], [-4.0, 2.83, 20.52], [0.0, 7.07, 22.52], [-2.0, 5.66, 22.52], [-2.02, 4.29, 24.58], [0.01, 8.47, 24.56], [-0.07, 7.29, 26.75], [1.84, 5.7, 26.42], [-1.61, 3.85, 28.86], [-4.53, 3.38, 28.85], [-2.0, 5.14, 7.3], [0.01, 7.6, 7.3], [0.25, 6.83, 48.66], [-0.6, 0.93, 48.1], [-4.06, 10.71, 47.11], [-6.1, 7.9, 47.08], [-2.28, 3.07, 47.15], [2.12, 4.24, 47.15], [0.16, 2.75, 46.25], [0.83, 6.32, 46.13], [-0.46, 0.35, 45.34], [-1.15, 4.97, 45.32], [-0.21, 3.45, 44.4], [1.79, 6.27, 44.38], [1.59, 4.29, 44.4], [-2.01, 2.59, 44.39], [0.02, 6.6, 43.48], [0.73, 1.91, 43.49], [-0.62, 4.22, 42.58], [2.69, 6.12, 42.58], [-4.39, 10.24, 41.69], [-6.39, 7.41, 41.69], [-2.6, 2.61, 41.7], [1.83, 3.72, 41.69], [-0.16, 2.12, 40.81], [0.55, 5.87, 40.81], [3.2, 5.39, 39.9], [-1.49, 4.46, 39.9], [-0.56, 2.92, 39.02], [1.43, 5.75, 39.02], [1.22, 3.78, 39.02], [-2.35, 2.06, 39.02], [-0.33, 6.11, 38.14], [0.37, 1.37, 38.14], [-0.98, 3.72, 37.22], [2.33, 5.62, 37.22], [-4.74, 9.74, 36.34], [-6.74, 6.91, 36.34], [-2.96, 2.11, 36.34], [1.47, 3.22, 36.34], [-0.51, 1.62, 35.46], [0.19, 5.37, 35.46], [2.86, 4.9, 34.55], [-1.83, 3.95, 34.56], [-0.86, 2.45, 33.63], [1.1, 5.31, 33.69], [0.93, 3.33, 33.66], [1.33, 7.28, 33.64], [-0.66, 5.67, 32.77], [0.11, 1.09, 32.54], [-1.27, 3.33, 31.91], [2.04, 5.25, 31.95], [-1.11, 6.48, 30.99], [-3.11, 3.64, 30.65], [0.74, 7.3, 30.9], [1.2, 2.81, 30.92], [-0.34, 5.03, 29.79], [2.25, 4.95, 29.56], [-3.75, 9.66, 48.66], [-4.6, 3.76, 48.1], [-0.06, 7.88, 47.11], [-2.1, 5.07, 47.08], [-6.28, 5.9, 47.15], [-1.88, 7.07, 47.15], [-3.84, 5.58, 46.25], [-3.17, 9.15, 46.13], [-4.46, 3.17, 45.34], [-5.15, 7.8, 45.32], [-4.22, 6.28, 44.4], [-2.21, 9.09, 44.38], [-2.41, 7.12, 44.4], [-6.01, 5.42, 44.39], [-3.98, 9.43, 43.48], [-3.27, 4.74, 43.49], [-4.62, 7.05, 42.58], [-1.32, 8.95, 42.58], [-0.39, 7.41, 41.69], [-2.39, 4.58, 41.69], [-6.6, 5.44, 41.7], [-2.17, 6.55, 41.69], [-4.16, 4.95, 40.81], [-3.45, 8.7, 40.81], [-0.8, 8.22, 39.9], [-5.49, 7.29, 39.9], [-4.56, 5.75, 39.02], [-2.57, 8.58, 39.02], [-2.78, 6.61, 39.02], [-6.35, 4.89, 39.02], [-4.33, 8.94, 38.14], [-3.63, 4.2, 38.14], [-4.98, 6.55, 37.22], [-1.67, 8.45, 37.22], [-0.74, 6.91, 36.34], [-2.74, 4.08, 36.34], [-6.96, 4.94, 36.34], [-2.53, 6.05, 36.34], [-4.51, 4.45, 35.46], [-3.81, 8.2, 35.46], [-1.15, 7.73, 34.56], [-5.85, 6.76, 34.54], [-4.91, 5.23, 33.62], [-2.91, 8.07, 33.67], [-3.12, 6.09, 33.62], [-2.71, 10.05, 33.67], [-4.64, 8.35, 32.69], [-3.96, 3.75, 32.63], [-5.35, 5.99, 31.84], [-1.99, 8.01, 31.9], [-5.07, 9.4, 31.05], [-7.0, 6.49, 30.51], [-3.29, 10.24, 31.05], [-2.93, 5.65, 30.87], [-4.15, 7.97, 29.9], [-1.62, 7.43, 29.3]], "largest_force_eV_per_A": 0.067}, "notes_on_the_results": {"warnings": ["Alone, the slab of Ge has states deep in its gap, as a face that isn't fully reconstructed does. Its bare levels, the dipole and the work may therefore be far from a real surface's, and so may the line-up where the crystals hardly bond.", "The slab of IrF₃ carries a field, by which its levels are put 0.13 eV higher at the interface than in its middle. The values are less sure for that.", "Alone, the slab of IrF₃ has states deep in its gap, as a face that isn't fully reconstructed does. Its bare levels, the dipole and the work may therefore be far from a real surface's, and so may the line-up where the crystals hardly bond.", "The joined cell has next to no gap in r²SCAN, so the offsets depend on how the states there are filled."]}, "run_times": ["structure search with the learned potential PET-MAD and D3 (184 atoms): 719 s on 16 vCPUs (AMD EPYC).", "r²SCAN+rVV10 potentials and edges of a bulk crystal in our DFT code, 2 runs (2 to 8 atoms): 3 to 5 s each on 16 vCPUs (AMD EPYC).", "HSE06 band edges of a bulk crystal in our DFT code, 2 runs (2 to 8 atoms): 4 to 9 s each on 16 vCPUs (AMD EPYC).", "r²SCAN+rVV10 relaxation of a slab in our DFT code, 8 runs (72 to 184 atoms): 78 to 1,370 s each on 16 vCPUs (AMD EPYC, Intel Xeon).", "r²SCAN+rVV10 single point of a slab in our DFT code, 7 runs (72 to 184 atoms): 45 to 635 s each on 16 vCPUs (AMD EPYC, Intel Xeon)."]}